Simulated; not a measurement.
{"subject": "Diffusion of F as an interstitial along the Σ11 (113)[1-10] symmetric tilt boundary of NiSi2 (fluorite)", "series": ["Interstitials diffusing along the Σ11 (113)[1-10] symmetric tilt boundary of NiSi2 (fluorite), in which the moving element changes", "Diffusion of F as an interstitial along grain boundaries of NiSi2 (fluorite), in which the boundary changes"], "method": "Plane-wave PAW r²SCAN, at a cutoff of 570 eV, with no spin–orbit coupling, zero-point energy, tunnelling or entropy. The periodic cell has 126 sites and one defect, 8.5 Å from its images. Its size is fixed, as are the atoms at its second boundary, 11.7 Å away. The perfect crystal's cell has 96 sites, and meshes that are about as dense. A learned potential proposed the defect's forms and the hops between them, some of several atoms at once, within about 4.5 Å of the boundary. An optimiser of ours then relaxed on r²SCAN's forces the forms that might be lowest, and the forms and saddles of the lowest routes, aiming at 0.03 eV/Å, on 5 k-points and with a Gaussian smearing of 0.25 eV. Those runs had no spin. Hops in which atoms pass from site to site in a ring round the cell, or that take an antisite about half its width from the rest of the defect, were left out. Each relaxed hop was traced from end to end, in steps that move no atom by more than about 1 Å, so a short one may have no points but its ends and its top. No frequencies were calculated. Each energy is a single point on 35 k-points, with a search for lower electronic states, extrapolated from a smearing of 0.15 eV. There the program solves a few k-points and interpolates to the rest, and the search's trials take a coarser mesh. The other methods are such single points on r²SCAN's deciding structures, on 35 k-points, scaled to their own volume of NiSi2: PBEsol (510 eV, lengths × 1.0007) and RPBE (510 eV, lengths × 1.0174). Lengths, charges and moments are r²SCAN's. A route is a chain of hops that carries F on without end, at least partly along the named direction, and its migration barrier is its highest point over that defect's lowest form. Each migration barrier counts from the lowest state in its own cell, so where the boundary binds the mover it can have a higher one than the crystal and still carry more.", "known_errors": "In random cases without a gap, a second search, twice as hard and on another potential, changed the easiest direction's value by 0.03 eV on average (2% of the mean value), and by over 0.1 eV in 4 of 32, and the other direction's by 0.02 eV on average (1% of the mean value), and by over 0.1 eV in 3 of 32. In tests, mostly of metals' grain boundaries, a new search in a cell of about twice the area changed the easiest direction's value by 0.15 eV on average (8% of the mean value), and by over 0.1 eV in 7 of 12, and the other direction's by 0.13 eV on average (6% of the mean value), and by over 0.1 eV in 3 of 11. One ordered boundary or interface at 0 K isn't a real one, which is more disordered and has many routes. ", "lab_check": "Too few measurements could be compared to pass or fail our migration barriers in conducting compounds. The mean error of r²SCAN was 1.56 eV for 3 loosely measured activation energies of guests in films of TiN (205% of their size, with all of ours too high). Such measurements disagree widely, and a film may have open gaps between its grains.", "clean_boundary": {"method": "r²SCAN", "crystal": "fluorite", "sigma": 11, "disorientation_deg": 50.48, "energy_J_m2": 0.734, "excess_volume_A": 0.31, "work_of_separation_J_m2": 2.15, "roomiest_hole_radius_A": 2.31, "roomiest_hole_radius_in_the_bulk_A": 2.33, "repeat_in_coincidence_cells": 1, "found_by": "A search of 2,707 trials on interatomic potentials, ranked by the learned PET-MAD, varied the grains' slide, the boundary's number of atoms and its repeat, at the crystal's composition. r²SCAN relaxed the lowest candidates, and this is the lowest of those that ended soundly, or the simplest that ties with it.", "parted_faces": "That work of separation is to the faces that its cut leaves. "}, "doubts": ["Some of these results are doubtful; see the notes after them."], "in_the_perfect_crystal": [{"defect": "F as an interstitial", "searched": {"PET-MAD": {"starts": 23, "forms": 2, "paths": 15}, "r²SCAN": {"forms": 2, "paths": 3, "further_tops_looked_at": 4}}, "forms": [{"form": "A", "F": {"neighbours_A": {"Si": [2.35, 2.35, 2.35, 2.35, 2.35, 2.35, 2.35, 2.35], "Ni": [2.76, 2.76, 2.76, 2.76, 2.76, 2.76]}, "next_atom_beyond_those_A": 4.48, "Voronoi_volume_A3": 10.1, "Bader_charge_e": -0.89}, "over_the_lowest_form_eV": {"r²SCAN": 0.0}}, {"form": "B", "F": {"neighbours_A": {"Si": [1.77, 1.78], "Ni": [2.04]}, "next_atom_beyond_those_A": 2.53, "Voronoi_volume_A3": 12.3, "Bader_charge_e": -1.0}, "over_the_lowest_form_eV": {"r²SCAN": 0.82}}], "main_hops": [{"hop": 1, "between_forms": ["B", "B"], "atoms_that_move_A": [["F", 1.96], ["Si", 0.89]], "F_at_the_top": {"neighbours_A": {"Si": [1.74, 1.91], "Ni": [2.16]}, "next_atom_beyond_those_A": 2.5, "Voronoi_volume_A3": 11.3, "Bader_charge_e": -1.0}, "top_over_its_two_ends_eV": {"r²SCAN": [0.15, 0.15]}, "top_over_the_lowest_form_eV": {"r²SCAN": 0.98}}], "lowest_route_in_any_direction": {"hops_in_a_repeat": 2, "repeat_A": 3.8, "highest_hop": 1, "migration_barrier_eV": {"r²SCAN": 0.98, "PBEsol": 1.16, "RPBE": 0.91}}}], "at_the_boundary": [{"defect": "F as an interstitial", "searched": {"PET-MAD": {"starts": 83, "forms": 47, "paths": 1041}, "r²SCAN": {"forms": 26, "paths": 21, "further_tops_looked_at": 76}}, "forms": [{"form": "A", "F": {"height_A": 0.02, "neighbours_A": {"Si": [1.65]}, "next_atom_beyond_those_A": 2.39, "Voronoi_volume_A3": 15.1, "Bader_charge_e": -0.93}, "atoms_between_sites": ["F", "Si", "Si", "Si", "Si", "Si"], "host_atoms_well_off_their_sites": 5, "over_the_lowest_form_eV": {"r²SCAN": 0.0}}, {"form": "B", "F": {"height_A": 0.18, "neighbours_A": {"Si": [1.66]}, "next_atom_beyond_those_A": 2.53, "Voronoi_volume_A3": 15.1, "Bader_charge_e": -0.93}, "atoms_between_sites": ["F", "Si", "Si", "Si"], "host_atoms_well_off_their_sites": 3, "over_the_lowest_form_eV": {"r²SCAN": 0.02}}, {"form": "C", "F": {"height_A": 0.18, "neighbours_A": {"Si": [1.65]}, "next_atom_beyond_those_A": 2.54, "Voronoi_volume_A3": 15.1, "Bader_charge_e": -0.93}, "atoms_between_sites": ["F", "Si", "Si", "Si", "Si", "Si"], "host_atoms_well_off_their_sites": 5, "over_the_lowest_form_eV": {"r²SCAN": 0.02}}, {"form": "D", "F": {"height_A": 0.15, "neighbours_A": {"Si": [1.65]}, "next_atom_beyond_those_A": 2.53, "Voronoi_volume_A3": 15.1, "Bader_charge_e": -0.93}, "atoms_between_sites": ["F", "Si", "Si", "Si", "Si", "Si"], "host_atoms_well_off_their_sites": 5, "over_the_lowest_form_eV": {"r²SCAN": 0.06}}, {"form": "E", "F": {"height_A": 0.0, "neighbours_A": {"Si": [1.64]}, "next_atom_beyond_those_A": 2.65, "Voronoi_volume_A3": 12.9}, "over_the_lowest_form_eV": {"r²SCAN": 0.25}}, {"form": "F", "F": {"height_A": 1.4, "neighbours_A": {"Si": [1.68], "Ni": [2.02]}, "next_atom_beyond_those_A": 2.52, "Voronoi_volume_A3": 13.1, "Bader_charge_e": -0.92}, "atoms_between_sites": ["F", "Si", "Si"], "host_atoms_well_off_their_sites": 2, "over_the_lowest_form_eV": {"r²SCAN": 1.4}}, {"form": "G", "F": {"height_A": 1.39, "neighbours_A": {"Si": [1.68], "Ni": [2.03]}, "next_atom_beyond_those_A": 2.52, "Voronoi_volume_A3": 13.1, "Bader_charge_e": -0.92}, "atoms_between_sites": ["F", "Si", "Si", "Si", "Si", "Si"], "host_atoms_well_off_their_sites": 5, "over_the_lowest_form_eV": {"r²SCAN": 1.42}}, {"form": "H", "F": {"height_A": 1.54, "neighbours_A": {"Si": [1.69], "Ni": [2.01]}, "next_atom_beyond_those_A": 2.52, "Voronoi_volume_A3": 12.7, "Bader_charge_e": -0.91}, "atoms_between_sites": ["F", "Si"], "over_the_lowest_form_eV": {"r²SCAN": 1.6}}, {"form": "I", "F": {"height_A": 1.54, "neighbours_A": {"Si": [1.69], "Ni": [2.02]}, "next_atom_beyond_those_A": 2.52, "Voronoi_volume_A3": 12.7, "Bader_charge_e": -0.91}, "atoms_between_sites": ["F", "Si", "Si", "Si", "Si", "Si", "Si", "Si"], "host_atoms_well_off_their_sites": 7, "over_the_lowest_form_eV": {"r²SCAN": 1.61}}, {"form": "J", "F": {"height_A": 1.37, "neighbours_A": {"Si": [1.66]}, "next_atom_beyond_those_A": 2.26, "Voronoi_volume_A3": 12.8, "Bader_charge_e": -0.94}, "over_the_lowest_form_eV": {"r²SCAN": 1.9}}, {"form": "K", "F": {"height_A": 1.29, "neighbours_A": {"Si": [1.82, 1.83], "Ni": [2.04]}, "next_atom_beyond_those_A": 2.66, "Voronoi_volume_A3": 13.9, "Bader_charge_e": -0.97}, "over_the_lowest_form_eV": {"r²SCAN": 1.98}}], "main_hops": [{"hop": 1, "between_forms": ["F", "H"], "atoms_that_move_A": [["Si", 1.2], ["Si", 1.11]], "Si_at_the_top": {"height_A": 0.03, "neighbours_A": {"Ni": [2.26, 2.29, 2.5], "Si": [2.52, 2.54, 2.56, 2.65], "F": [2.92]}, "next_atom_beyond_those_A": 3.52, "Voronoi_volume_A3": 16.0, "Bader_charge_e": 0.21}, "top_over_its_two_ends_eV": {"r²SCAN": [0.35, 0.15]}, "top_over_the_lowest_form_eV": {"r²SCAN": 1.75}}, {"hop": 2, "between_forms": ["I", "G"], "atoms_that_move_A": [["Si", 1.2], ["Si", 1.11]], "Si_at_the_top": {"height_A": 0.03, "neighbours_A": {"Ni": [2.26, 2.28, 2.49], "Si": [2.52, 2.54, 2.56, 2.63], "F": [2.92]}, "next_atom_beyond_those_A": 3.52, "Voronoi_volume_A3": 15.9, "Bader_charge_e": 0.21}, "top_over_its_two_ends_eV": {"r²SCAN": [0.15, 0.35]}, "top_over_the_lowest_form_eV": {"r²SCAN": 1.77}}, {"hop": 3, "between_forms": ["F", "B"], "atoms_that_move_A": [["F", 2.61]], "F_at_the_top": {"height_A": 1.04, "neighbours_A": {"Si": [1.91, 2.02], "Ni": [2.07]}, "next_atom_beyond_those_A": 2.54, "Voronoi_volume_A3": 13.1, "Bader_charge_e": -0.92}, "top_over_its_two_ends_eV": {"r²SCAN": [0.4, 1.78]}, "top_over_the_lowest_form_eV": {"r²SCAN": 1.8}}, {"hop": 4, "between_forms": ["C", "G"], "atoms_that_move_A": [["F", 2.6]], "F_at_the_top": {"height_A": 1.04, "neighbours_A": {"Si": [1.91, 2.03], "Ni": [2.07]}, "next_atom_beyond_those_A": 2.54, "Voronoi_volume_A3": 13.1, "Bader_charge_e": -0.92}, "top_over_its_two_ends_eV": {"r²SCAN": [1.79, 0.39]}, "top_over_the_lowest_form_eV": {"r²SCAN": 1.81}}, {"hop": 5, "between_forms": ["J", "H"], "atoms_that_move_A": [["Si", 1.18]], "Si_at_the_top": {"height_A": 1.51, "neighbours_A": {"F": [1.69]}, "next_atom_beyond_those_A": 2.24, "Voronoi_volume_A3": 12.4, "Bader_charge_e": 0.99}, "top_over_its_two_ends_eV": {"r²SCAN": [0.08, 0.38]}, "top_over_the_lowest_form_eV": {"r²SCAN": 1.98}}, {"hop": 6, "between_forms": ["J", "K"], "atoms_that_move_A": [["F", 1.15]], "F_at_the_top": {"height_A": 1.38, "neighbours_A": {"Si": [1.71, 2.1], "Ni": [2.08]}, "next_atom_beyond_those_A": 2.7, "Voronoi_volume_A3": 13.6, "Bader_charge_e": -0.95}, "top_over_its_two_ends_eV": {"r²SCAN": [0.14, 0.06]}, "top_over_the_lowest_form_eV": {"r²SCAN": 2.04}}, {"hop": 7, "between_forms": ["K", "E"], "atoms_that_move_A": [["F", 2.38]], "F_at_the_top": {"height_A": 0.84, "neighbours_A": {"Si": [1.77]}, "next_atom_beyond_those_A": 2.14, "Voronoi_volume_A3": 12.1, "Bader_charge_e": -0.95}, "top_over_its_two_ends_eV": {"r²SCAN": [0.29, 2.01]}, "top_over_the_lowest_form_eV": {"r²SCAN": 2.27}}], "lowest_route_along_[1-10]": {"highest_hop": 4, "migration_barrier_eV": {"r²SCAN": 1.81, "PBEsol": 1.65, "RPBE": 1.66}}, "lowest_route_along_[33-2]": {"hops_in_a_repeat": 7, "repeat_A": {"[1-10]": 1.9, "[33-2]": 6.32}, "highest_hop": 7, "migration_barrier_eV": {"r²SCAN": 2.27, "PBEsol": 2.05, "RPBE": 2.02}}}], "result": {"in the perfect crystal": {"migration_barrier_eV": {"r²SCAN": 0.98, "PBEsol": 1.16, "RPBE": 0.91}}, "along [1-10]": {"migration_barrier_eV": {"r²SCAN": 1.81, "PBEsol": 1.65, "RPBE": 1.66}}, "along [33-2]": {"migration_barrier_eV": {"r²SCAN": 2.27, "PBEsol": 2.05, "RPBE": 2.02}}, "segregation_energy_eV_negative_if_bound": {"r²SCAN": -2.49, "PBEsol": -2.05, "RPBE": -2.24}, "easiest_top_over_the_lowest_state_in_the_perfect_crystal_eV": {"r²SCAN": -0.68, "PBEsol": -0.41, "RPBE": -0.57}, "easiest_direction_less_the_perfect_crystal_eV": {"r²SCAN": 0.83, "PBEsol": 0.49, "RPBE": 0.76}, "agreement": "The methods agree on the sign. In r²SCAN, PBEsol and RPBE the migration barrier is higher along the boundary. They span 0.34 eV, or 41% of the largest.", "with_the_segregation_energy_counted": {"about": "That difference plus the segregation energy is the change in the activation energy of the flux that this defect carries, while it's dilute and in equilibrium with the perfect crystal. A strongly bound one soon fills its sites, and then gains less. Another defect may carry more.", "easiest_direction_less_the_perfect_crystal_eV": {"r²SCAN": -1.66, "PBEsol": -1.56, "RPBE": -1.48}, "agreement": "The methods agree on the sign. In r²SCAN, PBEsol and RPBE that flux has a lower activation energy along the boundary. They span 0.18 eV, or 11% of the largest."}, "log10_rates": {"about": "The common logarithm of (kT/h) exp(−E/kT), per second, with that migration barrier as E. The prefactor is assumed, and entropies and correlation are left out, so it may be off by a few powers of ten. It's for a defect that is already there.", "at_100_C": {"easiest direction": {"r²SCAN": -11.6, "PBEsol": -9.4, "RPBE": -9.5, "spread": 2.2}, "perfect crystal": {"r²SCAN": -0.3, "PBEsol": -2.8, "RPBE": 0.6, "spread": 3.4}}, "at_400_C": {"easiest direction": {"r²SCAN": -0.4, "PBEsol": 0.8, "RPBE": 0.7, "spread": 1.2}, "perfect crystal": {"r²SCAN": 5.8, "PBEsol": 4.5, "RPBE": 6.3, "spread": 1.8}}}}, "structures": {"of": "F as an interstitial, at the boundary, relaxed in r²SCAN", "cell_A": [[5.7128, -6.3158, 0.0], [5.7128, 6.3158, 0.0], [0.0, 0.0, 23.3645]], "boundary_at_z_A": 11.68, "symbols": "Si Ni Si Si Ni Ni Si Si Ni Si Si Ni Ni Si Si Ni Si Si Ni Ni Si Si Si Ni Si Si Ni Si Si Ni Si Si Ni Si Si Ni Si Si Si Ni Si Ni Si Si Ni Si Si Ni Si Si Ni Si Si Ni Si Si Si Si Ni Si Si Ni Si Si Ni Si Si Ni Si Si Ni Si Si Si Ni Si Ni Si Si Ni Si Si Ni Si Si Ni Si Si Ni Si Si Si Si Ni Si Si Ni Si Si Ni Si Si Ni Si Si Ni Si Si Si Ni Si Ni Si Si Ni Si Si Ni Si Si Ni Si Si Ni Si Si F", "lowest_form_A": [[1.29, 2.95, 0.0], [1.74, 0.5, 0.0], [3.23, 4.45, 0.0], [5.58, 6.23, 1.33], [1.96, 3.96, 1.94], [1.96, 3.96, 21.42], [5.58, 6.23, 22.03], [5.1, 2.95, 0.0], [5.55, 0.5, 0.0], [7.04, 4.45, 0.0], [9.38, 6.23, 1.33], [5.77, 3.96, 1.94], [5.77, 3.96, 21.42], [9.38, 6.23, 22.03], [8.91, 2.95, 0.0], [9.36, 0.5, 0.0], [10.85, 4.45, 0.0], [13.19, 6.23, 1.33], [9.58, 3.96, 1.94], [9.58, 3.96, 21.42], [13.19, 6.23, 22.03], [1.87, 1.63, 2.09], [3.84, 3.45, 3.06], [3.8, 1.09, 3.34], [1.9, 5.14, 3.86], [1.9, 0.56, 4.56], [3.81, 4.62, 5.14], [3.8, 2.31, 5.34], [1.9, 4.06, 6.33], [1.9, 1.75, 6.53], [3.8, 5.81, 7.11], [3.81, 1.22, 7.81], [1.88, 5.3, 8.32], [1.93, 2.94, 8.6], [3.77, 4.74, 9.56], [3.86, 2.44, 9.67], [-0.08, 0.13, 10.3], [1.2, 1.84, 11.69], [4.53, 3.51, 11.62], [3.8, 5.93, 11.66], [-0.09, 0.12, 13.06], [3.9, 2.36, 13.7], [3.81, 4.68, 13.75], [1.93, 2.89, 14.73], [1.9, 5.24, 15.02], [3.78, 1.15, 15.58], [3.8, 5.77, 16.25], [1.89, 1.72, 16.83], [1.91, 4.03, 17.02], [3.8, 2.28, 18.02], [3.81, 4.6, 18.23], [1.89, 0.53, 18.8], [1.9, 5.13, 19.5], [3.79, 1.08, 20.02], [3.84, 3.43, 20.3], [1.86, 1.62, 21.27], [5.68, 1.63, 2.08], [7.65, 3.45, 3.06], [7.6, 1.1, 3.35], [5.71, 5.14, 3.86], [5.7, 0.55, 4.57], [7.62, 4.62, 5.13], [7.61, 2.31, 5.35], [5.72, 4.06, 6.31], [5.71, 1.75, 6.53], [7.62, 5.81, 7.1], [7.61, 1.24, 7.82], [5.71, 5.26, 8.31], [5.75, 2.92, 8.6], [7.62, 4.78, 9.59], [7.63, 2.4, 9.78], [3.77, 0.2, 10.36], [5.61, 1.55, 12.44], [6.91, 3.55, 11.64], [7.54, 5.96, 11.68], [3.67, 0.1, 13.02], [7.56, 2.3, 13.54], [7.57, 4.7, 13.74], [5.75, 2.89, 14.82], [5.71, 5.22, 15.04], [7.62, 1.18, 15.54], [7.6, 5.78, 16.27], [5.71, 1.7, 16.83], [5.71, 4.02, 17.07], [7.61, 2.28, 18.02], [7.62, 4.59, 18.23], [5.7, 0.52, 18.8], [5.71, 5.13, 19.51], [7.6, 1.08, 20.02], [7.65, 3.43, 20.31], [5.67, 1.62, 21.28], [9.48, 1.63, 2.09], [11.45, 3.45, 3.06], [11.41, 1.09, 3.34], [9.52, 5.14, 3.86], [9.51, 0.56, 4.57], [11.43, 4.62, 5.14], [11.41, 2.31, 5.35], [9.52, 4.06, 6.33], [9.51, 1.75, 6.54], [11.41, 5.81, 7.1], [11.43, 1.22, 7.8], [9.51, 5.26, 8.32], [9.53, 2.9, 8.64], [11.4, 4.7, 9.59], [11.48, 2.38, 9.72], [7.52, 0.08, 10.36], [8.92, 1.91, 11.64], [10.75, 3.38, 11.69], [11.3, 5.73, 11.72], [7.6, -0.03, 12.96], [11.46, 2.34, 13.65], [11.4, 4.64, 13.8], [9.49, 2.85, 14.7], [9.48, 5.2, 15.02], [11.42, 1.17, 15.56], [11.4, 5.76, 16.24], [9.5, 1.71, 16.81], [9.51, 4.02, 17.03], [11.41, 2.28, 18.0], [11.42, 4.59, 18.21], [9.51, 0.53, 18.79], [9.52, 5.12, 19.5], [11.4, 1.08, 20.01], [11.45, 3.44, 20.3], [9.48, 1.62, 21.28], [2.16, 3.18, 11.7]], "top_of_the_easiest_route_A": [[1.29, 2.95, 0.0], [1.74, 0.5, 0.0], [3.23, 4.45, 0.0], [5.58, 6.23, 1.33], [1.96, 3.96, 1.94], [1.96, 3.96, 21.42], [5.58, 6.23, 22.03], [5.1, 2.95, 0.0], [5.55, 0.5, 0.0], [7.04, 4.45, 0.0], [9.38, 6.23, 1.33], [5.77, 3.96, 1.94], [5.77, 3.96, 21.42], [9.38, 6.23, 22.03], [8.91, 2.95, 0.0], [9.36, 0.5, 0.0], [10.85, 4.45, 0.0], [13.19, 6.23, 1.33], [9.58, 3.96, 1.94], [9.58, 3.96, 21.42], [13.19, 6.23, 22.03], [1.86, 1.62, 2.09], [3.84, 3.43, 3.05], [3.79, 1.08, 3.35], [1.88, 5.13, 3.85], [1.88, 0.52, 4.55], [3.78, 4.59, 5.12], [3.78, 2.28, 5.34], [1.88, 4.02, 6.28], [1.88, 1.7, 6.52], [3.77, 5.77, 7.08], [3.77, 1.19, 7.84], [1.87, 5.23, 8.29], [1.9, 2.92, 8.53], [3.73, 4.7, 9.58], [3.63, 2.34, 9.84], [-0.12, 0.09, 10.29], [1.78, 1.66, 11.01], [4.42, 3.5, 11.66], [3.78, 5.92, 11.64], [-0.06, 0.15, 13.0], [3.93, 2.56, 13.76], [3.81, 4.81, 13.75], [1.96, 2.99, 14.87], [1.92, 5.32, 15.08], [3.82, 1.2, 15.6], [3.84, 5.82, 16.27], [1.93, 1.73, 16.89], [1.92, 4.06, 17.08], [3.83, 2.31, 18.04], [3.82, 4.63, 18.24], [1.91, 0.54, 18.83], [1.9, 5.15, 19.51], [3.81, 1.09, 20.03], [3.84, 3.45, 20.31], [1.88, 1.63, 21.28], [5.67, 1.62, 2.09], [7.64, 3.43, 3.06], [7.58, 1.09, 3.36], [5.7, 5.12, 3.86], [5.68, 0.53, 4.58], [7.6, 4.59, 5.14], [7.57, 2.29, 5.36], [5.68, 4.01, 6.31], [5.66, 1.72, 6.57], [7.58, 5.76, 7.1], [7.58, 1.17, 7.8], [5.65, 5.18, 8.3], [5.64, 2.84, 8.7], [7.58, 4.62, 9.48], [7.63, 2.31, 9.74], [3.73, 0.02, 10.33], [5.62, 1.55, 12.56], [6.85, 3.38, 11.58], [7.43, 5.64, 11.52], [3.7, -0.3, 12.84], [7.61, 2.3, 13.54], [7.54, 4.64, 13.7], [5.81, 2.9, 14.84], [5.74, 5.22, 15.04], [7.65, 1.22, 15.58], [7.63, 5.8, 16.26], [5.73, 1.74, 16.85], [5.73, 4.06, 17.08], [7.64, 2.3, 18.03], [7.64, 4.61, 18.23], [5.72, 0.55, 18.81], [5.73, 5.15, 19.52], [7.62, 1.1, 20.02], [7.65, 3.45, 20.31], [5.69, 1.63, 21.28], [9.47, 1.62, 2.09], [11.45, 3.43, 3.05], [11.4, 1.08, 3.34], [9.5, 5.12, 3.86], [9.5, 0.53, 4.56], [11.41, 4.59, 5.13], [11.4, 2.28, 5.34], [9.51, 4.02, 6.31], [9.49, 1.72, 6.53], [11.39, 5.78, 7.09], [11.39, 1.14, 7.77], [9.5, 5.23, 8.31], [9.5, 2.87, 8.62], [11.4, 4.66, 9.57], [11.49, 2.34, 9.65], [7.53, 0.05, 10.33], [9.05, 1.93, 11.59], [11.1, 3.22, 11.71], [11.36, 5.7, 11.69], [7.61, -0.01, 12.98], [11.55, 2.36, 13.73], [11.48, 4.62, 13.82], [9.54, 2.87, 14.69], [9.49, 5.25, 14.96], [11.47, 1.17, 15.6], [11.4, 5.81, 16.24], [9.54, 1.76, 16.82], [9.52, 4.06, 17.0], [11.43, 2.31, 18.03], [11.42, 4.62, 18.21], [9.52, 0.56, 18.8], [9.53, 5.14, 19.51], [11.42, 1.1, 20.03], [11.45, 3.45, 20.3], [9.49, 1.63, 21.28], [2.58, 1.39, 12.72]]}, "notes_on_the_results": {"doubts": ["For F as an interstitial, at the boundary: its lowest form also has Si of the clean cell over 0.7 Å from any site, as when the guest pushes an atom aside or takes its place. Its routes don't pass that form, so its barriers assume equilibrium between the forms, and leaving it may take more."]}, "run_times": ["search for forms and paths on the learned potential PET-MAD (127 atoms): 5,340 s on 16 vCPUs (Intel Xeon).", "r²SCAN relaxations of forms, paths and saddles in the DFT code, 17 runs (97 to 127 atoms): 71 to 2,772 s each on 8 vCPUs (AMD EPYC 9755, Intel Xeon).", "force constants on the learned potential PET-MAD, from which DFT's optimiser starts, 30 runs (127 atoms): 30 to 141 s each on 8 vCPUs (AMD EPYC, Intel Xeon).", "r²SCAN relaxations of forms, paths and saddles in the DFT code, 33 runs (127 atoms): 11 to 142 s each on one H100.", "search for forms and paths on the learned potential PET-MAD, 21 runs (97 to 127 atoms): 3 to 1,971 s each on 8 vCPUs (AMD EPYC, Intel Xeon).", "r²SCAN single point, with a search for lower electronic states, in the DFT code, 19 runs (126 to 127 atoms): 33 to 49 s each on one H100.", "PBEsol stresses of the perfect crystal, for its lattice, in the DFT code (3 atoms): 6 s on 16 vCPUs (AMD EPYC).", "PBEsol single point, with a search for lower electronic states, in the DFT code, 6 runs (126 to 127 atoms): 19 to 29 s each on one H100.", "RPBE stresses of the perfect crystal, for its lattice, in the DFT code (3 atoms): 6 s on 16 vCPUs (AMD EPYC).", "RPBE single point, with a search for lower electronic states, in the DFT code, 6 runs (126 to 127 atoms): 20 to 21 s each on one H100.", "r²SCAN single point, with a search for lower electronic states, in the DFT code, 4 runs (96 to 97 atoms): 545 to 783 s each on 8 vCPUs (AMD EPYC 9755, Intel Xeon).", "PBEsol single point, with a search for lower electronic states, in the DFT code, 3 runs (96 to 97 atoms): 253 to 388 s each on 8 vCPUs (AMD EPYC, AMD EPYC 9755, Intel Xeon).", "RPBE single point, with a search for lower electronic states, in the DFT code, 3 runs (96 to 97 atoms): 268 to 414 s each on 8 vCPUs (AMD EPYC, Intel Xeon)."]}